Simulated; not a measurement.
{"formula": "CrSnS3", "space_group": "R-3", "property": "phonon spectrum", "method": {"name": "harmonic phonons by finite displacements in r²SCAN+rVV10", "program": "Our DFT code for the forces and phonopy 4.13 for the interpolation, with our own scripts for the force constants and sums", "known_error": "In our tests of r²SCAN, 11 of 136 crystals with a measured structure had an imaginary mode, and in 7 crystals whose lowest mode was at 20i to 73i cm⁻¹, VASP's lay within 9 cm⁻¹ of it."}, "notes": ["The force constants are from frozen waves at 4 distinct wavevectors, on a superlattice that is at least 12 Å across.", "A negative frequency is an imaginary one.", "Wavevectors q are in the reciprocal axes of the conventional cell.", "The values leave out spin–orbit coupling.", "The remaining notes are on the crystal's structure and ground state.", "Without a U, the gap in r²SCAN+rVV10 of a compound with moments on an open d shell can be several times too narrow.", "r²SCAN+rVV10 can choose the wrong magnetic order, or give one to a crystal that really has none."], "caution": "Some of these results are doubtful; see the notes after them.", "structure": {"cell": {"a": 6.187, "c": 37.921}, "sites": [["Cr", "6c", 0, 0, 0.0899], ["Cr", "6c", 0, 0, 0.424], ["Sn", "6c", 0, 0, 0.2319], ["Sn", "6c", 0, 0, 0.3219], ["S", "18f", 0, 0.3405, 0.7215], ["S", "18f", 0.0016, 0.6339, 0.7933]], "relaxed_in": "r²SCAN+rVV10", "starting_structure": "a guess, made by putting other elements into a structure that a learned potential had relaxed, and scaling its cell"}, "values": {"has_imaginary_modes": null, "highest_frequency_cm-1": 360, "optical_frequencies_at_gamma_cm-1": [30, 39, 39, 61, 61, 80, 80, 104, 104, 116, 119, 119, 131, 131, 133, 152, 154, 178, 178, 179, 179, 200, 216, 216, 217, 220, 220, 248, 248, 251, 251, 264, 264, 271, 271, 273, 273, 291, 291, 293, 294, 295, 295, 303, 304, 306, 306, 307, 307, 310, 313, 336, 336, 337, 337, 347, 360], "frequencies_at_zone_boundary_cm-1": {"q = (0, 0, 3/2)": [14, 19, 19, 32, 32, 33, 62, 62, 80, 80, 103, 111, 115, 120, 120, 130, 130, 149, 152, 155, 178, 178, 179, 179, 201, 215, 215, 219, 221, 221, 248, 248, 251, 251, 264, 264, 271, 271, 272, 273, 289, 289, 293, 294, 299, 299, 303, 304, 304, 305, 308, 308, 310, 317, 336, 336, 337, 337, 357, 360], "q = (0, 1/2, 1)": [29, 38, 53, 63, 63, 71, 71, 81, 88, 91, 96, 99, 112, 114, 116, 122, 136, 137, 155, 158, 160, 160, 184, 186, 187, 192, 193, 199, 221, 225, 245, 249, 252, 253, 256, 256, 274, 275, 279, 283, 296, 296, 298, 301, 302, 304, 307, 308, 309, 312, 314, 314, 317, 322, 326, 328, 341, 342, 345, 346], "q = (1/2, 0, 1/2)": [32, 37, 53, 62, 64, 71, 72, 82, 88, 89, 97, 99, 113, 114, 116, 123, 136, 137, 156, 156, 160, 160, 180, 187, 189, 192, 192, 200, 222, 225, 245, 248, 253, 253, 255, 257, 273, 275, 279, 282, 296, 297, 298, 301, 303, 303, 306, 307, 309, 312, 313, 316, 317, 322, 326, 330, 340, 342, 346, 346]}, "dispersion_cm-1": {"(ζ, 0, 0)": {"ζ = 0": [0, 0, 0, 30, 39, 39, 61, 61, 80, 80, 104, 104, 116, 119, 119, 131, 131, 133, 152, 154, 178, 178, 179, 179, 200, 216, 216, 217, 220, 220, 248, 248, 251, 251, 264, 264, 271, 271, 273, 273, 291, 291, 293, 294, 295, 295, 303, 304, 306, 306, 307, 307, 310, 313, 336, 336, 337, 337, 347, 360], "ζ = 3/4*": [-20, 37, 48, 57, 63, 72, 74, 77, 82, 86, 98, 102, 107, 116, 127, 131, 132, 140, 144, 145, 167, 170, 175, 176, 194, 205, 208, 210, 218, 224, 247, 248, 251, 255, 255, 261, 269, 271, 282, 287, 293, 296, 297, 299, 302, 303, 304, 305, 308, 310, 311, 312, 315, 316, 330, 331, 338, 340, 345, 351], "ζ = 3/2": [29, 38, 53, 63, 63, 71, 71, 81, 88, 91, 96, 99, 112, 114, 116, 122, 136, 137, 155, 158, 160, 160, 184, 186, 187, 192, 193, 199, 221, 225, 245, 249, 252, 253, 256, 256, 274, 275, 279, 283, 296, 296, 298, 301, 302, 304, 307, 308, 309, 312, 314, 314, 317, 322, 326, 328, 341, 342, 345, 346]}, "(ζ, ζ, 0)": {"ζ = 0": [0, 0, 0, 30, 39, 39, 61, 61, 80, 80, 104, 104, 116, 119, 119, 131, 131, 133, 152, 154, 178, 178, 179, 179, 200, 216, 216, 217, 220, 220, 248, 248, 251, 251, 264, 264, 271, 271, 273, 273, 291, 291, 293, 294, 295, 295, 303, 304, 306, 306, 307, 307, 310, 313, 336, 336, 337, 337, 347, 360], "ζ = 1/3*": [39, 40, 42, 53, 68, 69, 77, 84, 85, 90, 100, 101, 105, 106, 108, 114, 134, 134, 166, 170, 171, 173, 175, 176, 193, 200, 201, 201, 215, 215, 244, 244, 249, 253, 255, 256, 278, 280, 280, 285, 285, 287, 297, 298, 298, 300, 302, 303, 313, 314, 315, 316, 318, 319, 338, 338, 341, 344, 346, 346], "ζ = 1/2": [29, 38, 53, 63, 63, 71, 71, 81, 88, 91, 96, 99, 112, 114, 116, 122, 136, 137, 155, 158, 160, 160, 184, 186, 187, 192, 193, 199, 221, 225, 245, 249, 252, 253, 256, 256, 274, 275, 279, 283, 296, 296, 298, 301, 302, 304, 307, 308, 309, 312, 314, 314, 317, 322, 326, 328, 341, 342, 345, 346]}, "(0, 0, ζ)": {"ζ = 0": [0, 0, 0, 30, 39, 39, 61, 61, 80, 80, 104, 104, 116, 119, 119, 131, 131, 133, 152, 154, 178, 178, 179, 179, 200, 216, 216, 217, 220, 220, 248, 248, 251, 251, 264, 264, 271, 271, 273, 273, 291, 291, 293, 294, 295, 295, 303, 304, 306, 306, 307, 307, 310, 313, 336, 336, 337, 337, 347, 360], "ζ = 3/4*": [11, 12, 12, 31, 36, 36, 62, 62, 80, 80, 103, 109, 114, 119, 119, 130, 130, 142, 152, 154, 178, 178, 179, 179, 201, 216, 216, 218, 221, 221, 248, 248, 251, 251, 264, 264, 271, 271, 273, 273, 290, 290, 293, 294, 297, 297, 303, 305, 305, 305, 308, 308, 310, 315, 336, 336, 337, 337, 351, 360], "ζ = 3/2": [14, 19, 19, 32, 32, 33, 62, 62, 80, 80, 103, 111, 115, 120, 120, 130, 130, 149, 152, 155, 178, 178, 179, 179, 201, 215, 215, 219, 221, 221, 248, 248, 251, 251, 264, 264, 271, 271, 272, 273, 289, 289, 293, 294, 299, 299, 303, 304, 304, 305, 308, 308, 310, 317, 336, 336, 337, 337, 357, 360]}}, "density_of_states": {"bin_width_cm-1": 20, "percent_of_modes": [0, 1, 4, 7, 5, 7, 5, 3, 6, 4, 5, 2, 9, 5, 10, 15, 6, 5, 0], "percent_imaginary": 0.9}, "mean_frequency_cm-1": null, "zero_point_energy_meV_per_atom": null, "vibrational_entropy_J_per_K_mol_atoms": null, "isochoric_heat_capacity_J_per_K_mol_atoms": null}, "ground_state": {"method": "r²SCAN+rVV10", "program": "our DFT code", "energy_above_hull_meV_per_atom": 65, "magnetic_order": "antiferromagnetic", "kind_of_order_is_decided_in_this_method": false}, "notes_on_the_results": {"notes": ["No Born charges could be had, so the LO–TO splitting is left out near Γ, and the top of each band of modes may be too low. So may the highest frequency, and any gap between the bands may be too wide or not be real.", "It isn't settled whether any mode is imaginary. Although no mode is imaginary at the wavevectors that were calculated, the interpolation makes 0.9% of the modes between them imaginary, down to 26i cm⁻¹. The interpolation dips at q = (3/8, −1/8, 7/8) and q = (0, 1/8, 11/8) too, where there is no direct result.", "The zone's boundary is listed only where a wave doubles the cell. The softest mode there has 64% of its kinetic energy on Sn, 25% on S and 11% on Cr, and moves the atoms mostly along c. Sn moves furthest.", "The sums over the modes don't count as values, since they need every mode to be real, which is in doubt. With every imaginary mode, which is 0.9% of all, taken as a real one of the same size, the sums over the zone give a mean frequency of 212 cm⁻¹, a zero-point energy of 39.5 meV per atom, and at 298 K an entropy of 29.7 and a heat capacity of 22.5 J/(K·mol of atoms). The lowest gap in the spectrum runs from 225 to 242 cm⁻¹.", "The forces are those of its calculated antiferromagnetic order at 0 K.", "The dispersion's lines are in the reciprocal axes of the conventional cell, and run from Γ up to the wave that doubles the primitive cell. A point with * is interpolated, which is least sure for the lowest branches, and can make a real mode imaginary. Here the interpolation may well make the lowest modes too soft. Without the LO–TO splitting, its longitudinal modes may be too low at ζ = 0, and any interpolated point is less sure.", "The remaining notes are on the crystal's structure and ground state.", "The crystal's relaxation began in space group R-3 with 10 atoms in the primitive cell, and didn't keep that symmetry.", "The magnetic order is undecided, since the lowest states are too close to rank with confidence.", "The pattern of the opposed spins is in doubt, since the order that was lowest in rougher runs seems to lack a change of structure by which the ground state gained."]}, "run_times": {"this_property": ["Our DFT code, r²SCAN+rVV10 single point, 91 runs (spin-polarised): from 56 s (40 atoms, 100 k-points) to 8.5 min (80 atoms, 50 k-points) on 16 vCPUs (AMD EPYC), summing to 8.1 h.", "Our DFT code, PBEsol+U single point, 7 runs (40 atoms, spin-polarised): from 9 s (16 k-points) to 37 s (128 k-points) on 16 vCPUs (AMD EPYC), summing to 2.3 min.", "Our DFT code, PBEsol+U search for the lowest filling of the orbitals (40 atoms, 16 k-points, spin-polarised, light settings): 14 s on 16 vCPUs (AMD EPYC).", "Our DFT code, PBEsol+U relaxation, 2 runs (40 atoms, spin-polarised): 24 s (25 k-points, 9 steps) and 24 s (64 k-points, 2 steps) on 16 vCPUs (AMD EPYC).", "Our DFT code, PBEsol+U single point with band energies, 3 runs (40 atoms, 64 k-points, spin-polarised): from 32 s (bands at 19 k-points) to 94 s (bands at 54 k-points) on 16 vCPUs (AMD EPYC), summing to 2.7 min.", "phonopy, phonon spectrum and thermal properties from given force constants (20 atoms): 3 s on 4 vCPUs (AMD EPYC).", "phonopy, phonon density of states from given force constants (20 atoms): 2 s on 4 vCPUs (AMD EPYC).", "phonopy, phonon dispersion from given force constants (20 atoms): 2 s on 4 vCPUs (AMD EPYC).", "Together these used 131 vCPU-hours."]}}